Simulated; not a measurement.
{"formula": "CaMgAgGe2", "space_group": "I-4m2", "property": "plasma frequency and Fermi velocity", "method": {"name": "r²SCAN", "program": "The DFT code and BoltzTraP2 26.3.1", "known_error": "In our tests on 28 metals, its plasma frequencies missed the measured ones by 13% in the median and were mostly too high, most of all in the magnets Fe and FeSn, at 1.7 and 2.6 times the measured."}, "notes": ["BoltzTraP2 interpolated the bands from 180 irreducible k-points. The sums over the Fermi surface are at 300 K, without spin–orbit coupling. The plasma frequency is Drude's, unscreened. All electrons are taken to have one mean free path λ, which isn't calculated. Correlations that make electrons heavier are left out."], "values": {"plasma_frequency_eV": 4.44, "rms_fermi_velocity_1e5_m_per_s": 9.02, "resistivity_times_mean_free_path_1e-16_ohm_m2": 22.8, "lowest_plasma_frequency_eV": 3.94, "highest_plasma_frequency_eV": 4.66, "resistivity_times_mean_free_path_along_best_axis_1e-16_ohm_m2": 21.4, "resistivity_times_mean_free_path_along_worst_axis_1e-16_ohm_m2": 26.4}, "structure": {"cell": {"a": 4.29, "c": 11.344}, "sites": [["Ca", "2a", 0, 0, 0], ["Mg", "2c", 0, 0.5, 0.25], ["Ag", "2d", 0, 0.5, 0.75], ["Ge", "4e", 0, 0, 0.393]], "relaxed_in": "r²SCAN", "starting_structure": "a guess, made by putting other elements into another crystal's structure, and relaxing or resizing it with learned potentials"}, "ground_state": {"method": "r²SCAN", "program": "dft", "energy_above_hull_meV_per_atom": 0, "magnetic_order": "none"}, "notes_on_the_results": {"notes": ["The plasma frequency is 4.66 eV in the ab plane and 3.94 along c, with a root mean square of 4.44. On their own k-mesh, these sums have 0.19 states per eV and atom at the Fermi level.", "The resistivity times λ is 21.4 × 10⁻¹⁶ Ω m² in the ab plane and 26.4 along c, with a harmonic mean of 22.8."]}, "run_times": {"this_property": ["r²SCAN single point with band energies, 3 runs (5 atoms, 512 k-points): from 17 s (bands at 180 k-points) to 33 s (bands at 320 k-points) on 4 vCPUs (AMD EPYC), summing to 72 s.", "BoltzTraP2, band interpolation and Boltzmann transport, 2 runs (5 atoms, 3 bands): 8 s (87 irreducible k-points) and 8 s (180 irreducible k-points) on 4 vCPUs (AMD EPYC).", "Together these used 5.9 vCPU-minutes."]}}